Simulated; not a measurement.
{"series": "Interstitial He at the 1/2⟨111⟩ screw dislocation in bcc elements", "what_changes": "the host", "about": "These values are gathered from the members' own records, and the series may have further members that aren't given here. A pair of members is compared in the methods that have both. The methods disagree on it if two put it in opposite orders, each by more than any stated margin, and it's otherwise too close to tell if one is within that margin. Signs are counted likewise. A percentage is null where the mean size is within the margin. Agreement between methods doesn't show that they're right.", "quantities": [{"quantity": "the binding energy at the best place found, in eV (positive for attraction)", "methods_and_checks": ["Plane-wave PAW DFT, on periodic arrays of dislocations 1 to 4 nm apart. PBEsol relaxed the structures, or RPBE those of Fe, Co and Ni, and the other methods are single points. This kind of calculation narrowly missed its check against measurements. r²SCAN gave 9 of 13 bindings within a factor of 1.5 (median error 18%), while H in Al, N in Fe, O in Ta and Ag in Al were 36 to 70% too weak. Differences between like cases had 13 of 16 signs right, but a median error of 53%, where 50% was allowed. That covers only the hosts Al, Fe, Ni, Cu, Ag, Ta and W."], "members": [{"member": "Nb", "note": "Its record lists doubts.", "PBEsol": -0.01, "r²SCAN": 0.0, "RPBE": 0.01}, {"member": "Mo", "PBEsol": 1.16, "r²SCAN": 1.16, "RPBE": 1.16}, {"member": "Ta", "PBEsol": 0.03, "r²SCAN": 0.03, "RPBE": 0.03}, {"member": "W", "PBEsol": 1.36, "r²SCAN": 1.34, "RPBE": 1.36}], "agreement": {"margin": 0.03, "all methods": {"on_each_member's_sign": {"agree": 2, "disagree": 0, "too_close_to_tell": 2}, "on_each_pair's_order": {"agree": 5, "disagree": 0, "too_close_to_tell": 1}}, "r²SCAN against PBEsol": {"on_each_member's_sign": {"agree": 2, "disagree": 0, "too_close_to_tell": 2}, "on_each_pair's_order": {"agree": 5, "disagree": 0, "too_close_to_tell": 1}, "mean_difference": -0.0025, "mean_absolute_difference_as_percent_of_the_mean_size": 1.2, "mean_absolute_difference_in_changes_between_members_as_percent_of_their_mean_size": 1.7}, "RPBE against PBEsol": {"on_each_member's_sign": {"agree": 2, "disagree": 0, "too_close_to_tell": 2}, "on_each_pair's_order": {"agree": 5, "disagree": 0, "too_close_to_tell": 1}, "mean_difference": 0.005, "mean_absolute_difference_as_percent_of_the_mean_size": 0.8, "mean_absolute_difference_in_changes_between_members_as_percent_of_their_mean_size": 1.1}}}]}